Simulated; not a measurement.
{"property": "cleavage with guests", "host": "Mo", "host_structure": "bcc", "plane": "(1 0 0)", "guest": "Bi on Mo sites", "coverage": "2.52 per nm², which is 1 in 4 of the plane's own cells", "series": ["The cleavage of bcc Mo on (1 0 0), with guests on Mo sites, 1 in 4 cells", "The cleavage of bcc Mo on (1 0 0), with Bi on Mo sites"], "definition": "The guests lie in an ordered sheet at the cut. The work of separation is the energy to part the crystal at a cut, per unit area, and so is the sum of the two new faces' energies. The rigid one moves the two sides apart with no atom relaxed, and the traction is its slope with the opening. The relaxed work's change for each guest is the guest's energy on the new face less that in the crystal, which is the segregation energy in Rice and Wang's theory of embrittlement. A negative one weakens the crystal. The number of guests is fixed, as in a fast fracture, and every cell is neutral. The relaxed work takes them from their lowest form in the crystal to their lowest on a face, and the rigid one parts the crystal as it has relaxed around them. The rigid values are those of one cut. The cut one layer further along, or one that leaves the guests on the other half, can be weaker. Other defects of the same atoms in the crystal, such as an interstitial guest beside a vacancy, weren't searched, and may be lower. The z axis is the plane's normal, so a slab's upper face is (1 0 0).", "method": "r²SCAN in VASP 6.6.1 (a patched build), on 40 sites that are 15.8 Å thick, in a cell of 6.30 × 6.30 Å, with about 12.5 Å of vacuum once they're apart. The learned potential PET-MAD ranked the plane's cuts, of which r²SCAN's lowest was taken, and searched the clean faces for a reconstruction in this cell. It then relaxed the guest from the faces' outermost Mo sites, and from each sort of Mo site in the crystal, in 22 relaxations. r²SCAN relaxed the lowest forms, and every value and structure here is DFT's. In the crystal the plane's lattice and the cell's lean were held, and its height relaxed on the coarser mesh, so the traction at no opening isn't quite zero. The guest was given no moment of its own in its relaxations. In the guest's relaxations, the host's own atoms were given moments only on a face whose clean form has some. Proposed forms in which a layer peels off, or a whole dense plane of a clean face slides onto other sites, were left out, since in a metastable crystal they begin another phase. The slab's middle, with 8 of its atoms, was held as in the crystal. The rest was relaxed on 18 k-points, and the energy is on 49 k-points, with Methfessel–Paxton smearing of 0.16 eV and, where its faces differ, a dipole correction. A relaxation had that only if the slab has a gap and its two vacuum levels differ by over 1 eV. The closed cell has the same points in the plane, and its cut was opened by lengthening its third vector, with fewer points along that as it opens, which can move the curve's tail by up to 3% of the work. All values are from plane waves to 600 eV and the PAW datasets Mo_sv_GW and Bi_d_GW. Stresses were corrected for the basis's Pulay stress. Moments, parallel on each face, were tried on any d elements among the atoms that lose bonds. A magnetic state is given if it's over 4 meV lower, so where moments are just setting in, a traction can be too high by a few per cent of the peak. PBEsol, RPBE and r²SCAN+rVV10 repeated the key energies, and the traction at r²SCAN's peak, as single points on its structures, strained to their own lattices, but for r²SCAN+rVV10, which is on r²SCAN's. The other functionals had the starting moments of r²SCAN's magnetic states, and tried no others. Bader's charges are from critic2. Neighbours are listed out to 3.33 Å, or to 1.22 times the nearest one's distance if that is more, and gaps are those on the k-mesh. There is no spin–orbit coupling, zero-point motion or temperature.", "known_errors": "On the cases calculated so far, the main method missed its check against published measurements, most of them taken from abstracts or at second hand: against solutes' measured enthalpies of segregation to elements' surfaces, the sign was right in 63 of 69. The size was off by 85% (0.33 eV) at the median of 30, and typically 1.7 times the measured one, and the order was right in 87% of the pairs whose measurements differ by over 30%. In a few tests, a finer k-mesh, a thicker slab or single points in a second code, our DFT code, moved a guest's change in the relaxed work by about 0.01 eV, or under 1% of its cell's work. A harder search of 9 random cases moved none by over 0.01 eV. Those forms are included, but a face, or a guest on a site, may have a lower one too. The changes in the rigid work and the traction depend far more on the guest's form, and on how it lies to the cut: with N in AlN, two equally low forms give the first as 0.0 and −1.0 eV. ", "doubts": ["Some of these results are doubtful; see the notes after them."], "change_in_the_relaxed_work_eV_per_guest": {"r2SCAN": -4.5, "PBEsol": -4.42, "RPBE": -4.35, "r2SCAN+rVV10": -4.49}, "agreement_on_that_change": "The methods agree on the sign. They span 0.15 eV, or 3% of their mean size.", "change_in_the_relaxed_work_percent": {"r2SCAN": -26.7, "PBEsol": -25.5, "RPBE": -29.0, "r2SCAN+rVV10": -24.2}, "change_in_the_rigid_work_eV_per_guest": {"r2SCAN": -3.96, "PBEsol": -3.79, "RPBE": -3.74, "r2SCAN+rVV10": -3.98}, "change_in_the_peak_traction_percent": {"r2SCAN": -21.3, "PBEsol": -20.2, "RPBE": -22.2, "r2SCAN+rVV10": -20.5}, "agreement_on_the_traction's_change": "The methods agree on the sign. They span 2 percentage points, or 10% of their mean size.", "relaxed_work_of_separation_J_per_m2": {"with_guests": {"r2SCAN": 4.99, "PBEsol": 5.27, "RPBE": 4.23, "r2SCAN+rVV10": 5.67}, "clean": {"r2SCAN": 6.81, "PBEsol": 7.08, "RPBE": 5.96, "r2SCAN+rVV10": 7.48}}, "peak_traction_GPa": {"with_guests": {"r2SCAN": 33.7, "PBEsol": 33.7, "RPBE": 28.9, "r2SCAN+rVV10": 35.4}, "clean": {"r2SCAN": 42.9, "PBEsol": 42.2, "RPBE": 37.1, "r2SCAN+rVV10": 44.6}}, "cut": {"bonds_broken_in_the_cell": "16 Mo–Mo of 2.73 Å, 8 Mo–Mo of 3.15 Å", "outermost_atoms": "4 Mo on both faces", "gap_between_its_atomic_planes_ang": 1.58}, "perfect_crystal_r2SCAN": {"space_group": "Im-3m (229)", "conventional_cell_to_which_the_indices_refer": {"a_ang": 3.151}, "atoms": [{"element": "Mo", "neighbours_ang": "8 Mo at 2.729, 6 Mo at 3.151", "bader_charge_e": 0.0}]}, "guest_in_the_crystal_r2SCAN": {"distance_from_the_cut's_middle_ang": 0.83, "neighbours_ang": "8 Mo at 2.823, 4 Mo at 3.151, 2 Mo at 3.198", "bader_charge_e": -0.37, "expansion_along_the_normal_on_the_coarser_mesh_ang": 0.12, "that_on_the_finer_mesh_estimated_from_its_remaining_stress_ang": 0.1, "starts_on_the_coarser_mesh": [{"start": "one of the search's", "ended": "as the one given"}], "structure": {"cell_ang": [[6.303, 0.0, 0.0], [0.0, 6.303, 0.0], [0.0, 0.0, 15.879]], "atoms_ang": ["Mo 1.533 -1.533 0.860", "Mo 3.151 -3.151 2.404", "Mo 4.728 -4.728 3.995", "Mo 6.303 -6.303 5.553", "Mo 7.878 -7.878 7.145", "Mo 9.454 -9.454 8.736", "Mo 11.031 -11.031 10.296", "Mo 12.606 -12.606 11.881", "Mo 14.139 -14.139 13.431", "Mo 1.533 1.533 0.860", "Mo 3.151 0.000 2.422", "Mo 4.728 -1.575 3.995", "Mo 6.303 -3.151 5.570", "Mo 7.878 -4.727 7.145", "Mo 9.454 -6.303 8.721", "Mo 11.031 -7.878 10.296", "Mo 12.606 -9.454 11.869", "Mo 14.139 -11.072 13.431", "Mo 15.757 -12.606 15.085", "Mo 4.769 -1.533 0.860", "Mo 6.303 -3.151 2.422", "Mo 7.878 -4.728 3.995", "Mo 9.454 -6.303 5.570", "Mo 11.030 -7.878 7.145", "Mo 12.606 -9.454 8.721", "Mo 14.181 -11.031 10.296", "Mo 15.757 -12.606 11.869", "Mo 17.375 -14.139 13.431", "Mo 18.908 -15.757 15.085", "Mo 4.769 1.533 0.860", "Mo 6.303 0.000 2.410", "Mo 7.878 -1.575 3.995", "Mo 9.454 -3.151 5.555", "Mo 11.030 -4.727 7.145", "Mo 12.606 -6.303 8.738", "Mo 14.181 -7.878 10.296", "Mo 15.757 -9.454 11.887", "Mo 17.375 -11.072 13.431", "Mo 18.908 -12.606 15.085", "Bi 15.757 -15.757 15.085"]}}, "guest_on_a_face_r2SCAN": {"face": "upper", "height_over_the_host's_outermost_atom_ang": 0.67, "neighbours_ang": "4 Mo at 3.037, 2 Mo at 3.215, 2 Mo at 3.230, 1 Mo at 3.631", "bader_charge_e": -0.3, "work_function_eV": {"upper_face": 3.49, "lower_face": 3.97}, "starts_on_the_coarser_mesh": [{"start": "one of the search's", "ended": "as the one given"}], "structure": {"cell_ang": [[6.303, 0.0, 0.0], [0.0, 6.303, 0.0], [0.0, 0.0, 26.7]], "atoms_ang": ["Mo 1.750 -1.398 6.359", "Mo 3.141 -3.162 7.793", "Mo 4.730 -4.724 9.409", "Mo 6.300 -6.306 10.955", "Mo 7.879 -7.879 12.553", "Mo 9.454 -9.454 14.128", "Mo 11.026 -11.026 15.723", "Mo 12.606 -12.606 17.229", "Mo 14.162 -14.160 18.902", "Mo 1.400 1.400 6.358", "Mo 3.160 0.009 7.795", "Mo 4.726 -1.578 9.410", "Mo 6.302 -3.153 10.955", "Mo 7.879 -4.727 12.553", "Mo 9.454 -6.303 14.128", "Mo 11.028 -7.881 15.724", "Mo 12.607 -9.452 17.249", "Mo 14.164 -11.048 18.902", "Mo 15.755 -12.596 20.264", "Mo 4.554 -1.749 6.363", "Mo 6.312 -3.143 7.795", "Mo 7.878 -4.728 9.408", "Mo 9.453 -6.304 10.955", "Mo 11.030 -7.879 12.553", "Mo 12.606 -9.454 14.128", "Mo 14.188 -11.024 15.724", "Mo 15.759 -12.605 17.249", "Mo 17.354 -14.160 18.908", "Mo 18.918 -15.760 20.264", "Mo 4.905 1.750 6.359", "Mo 6.294 -0.009 7.794", "Mo 7.882 -1.573 9.409", "Mo 9.452 -3.154 10.953", "Mo 11.030 -4.727 12.553", "Mo 12.606 -6.303 14.128", "Mo 14.185 -7.882 15.723", "Mo 15.758 -9.453 17.305", "Mo 17.354 -11.049 18.902", "Mo 18.902 -12.612 20.248", "Bi 15.759 -15.755 20.937"]}}, "clean_slab_r2SCAN": {"work_function_eV": 3.97, "largest_move_from_the_crystal's_sites_ang": 0.27, "gain_over_the_plane's_own_cell_by_reconstructing_J_per_m2": 0.15}, "rigid_opening_with_guests_r2SCAN": {"columns": ["opening_ang", "energy_J_per_m2", "traction_GPa", "largest_moment_muB"], "rows": ["0 | 0.0 | 0.62 | –", "0.25 | 0.374 | 24.9 | –", "0.45 | 0.956 | 32.2 | –", "0.65 | 1.623 | 33.7 | –", "0.9 | 2.443 | 31.5 | –", "1.4 | 3.803 | 22.4 | –", "2.2 | 5.042 | 10.2 | 0.47", "apart | 5.974 | – | 0.53"]}, "rigid_opening_clean_r2SCAN": {"columns": ["opening_ang", "energy_J_per_m2", "traction_GPa", "largest_moment_muB"], "rows": ["0 | 0.0 | -0.46 | –", "0.25 | 0.418 | 31.0 | –", "0.45 | 1.153 | 40.9 | –", "0.65 | 2.0 | 42.9 | –", "0.9 | 3.052 | 40.6 | –", "1.4 | 4.792 | 29.3 | –", "2.2 | 6.391 | 12.4 | 0.62", "apart | 7.573 | – | 0.74"]}, "notes_on_the_results": {"doubts": ["From either of two starts, a single point for PBEsol's value kept under half the moments of the state that it repeats, so it may be another magnetic state's.", "From either of two starts, a single point for RPBE's value kept under half the moments of the state that it repeats, so it may be another magnetic state's.", "r²SCAN gave the host's atoms at the faces moments of up to 0.74 μB, though the crystal isn't a magnet. It tends to overstate metals' magnetism."]}, "run_times": ["r²SCAN relaxation of the crystal, in VASP (1 atoms): 178 s on 16 vCPUs (AMD EPYC).", "a search of cuts and their faces on the learned potential PET-MAD (10 atoms): 68 s on 16 vCPUs (Intel Xeon).", "r²SCAN relaxation of a slab, in VASP (10 atoms): 504 s on 16 vCPUs (AMD EPYC).", "r²SCAN trial of moments, in VASP (10 atoms): 2,384 s on 16 vCPUs (AMD EPYC).", "r²SCAN relaxation of a slab, from a shake, in VASP (10 atoms): 1,091 s on 16 vCPUs (AMD EPYC).", "a search of faces in a wider cell on the learned potential PET-MAD (40 atoms): 252 s on 16 vCPUs (Intel Xeon).", "r²SCAN relaxation of a slab, in VASP, 3 runs (40 atoms): 1,081 to 5,839 s each on 32 vCPUs (AMD EPYC).", "r²SCAN trial of moments, in VASP (40 atoms): 6,161 s on 32 vCPUs (AMD EPYC).", "r²SCAN relaxation of a slab, from a shake, in VASP (40 atoms): 6,433 s on 32 vCPUs (AMD EPYC).", "a search of a guest's sites on the learned potential PET-MAD (40 atoms): 110 s on 16 vCPUs (AMD EPYC).", "r²SCAN single point of the closed cell, in VASP, 3 runs (40 atoms): 1,000 to 2,099 s each on 32 vCPUs (AMD EPYC, Intel Xeon).", "r²SCAN single point of a slab, in VASP, 4 runs (40 atoms): 3,921 to 8,355 s each on 32 vCPUs (AMD EPYC, Intel Xeon).", "r²SCAN single point of a partly opened cut, in VASP, 12 runs (40 atoms): 1,356 to 9,813 s each on 32 vCPUs (AMD EPYC, Intel Xeon).", "PBEsol relaxation of the crystal, in VASP (1 atoms): 78 s on 16 vCPUs (AMD EPYC).", "PBEsol single point of the closed cell, in VASP, 2 runs (40 atoms): 855 to 1,428 s each on 32 vCPUs (AMD EPYC, Intel Xeon).", "PBEsol single point of a slab, in VASP, 6 runs (40 atoms): 1,994 to 7,221 s each on 32 vCPUs (AMD EPYC).", "PBEsol single point of a partly opened cut, in VASP, 2 runs (40 atoms): 907 to 1,298 s each on 32 vCPUs (AMD EPYC, Intel Xeon).", "RPBE relaxation of the crystal, in VASP (1 atoms): 36 s on 16 vCPUs (AMD EPYC).", "RPBE single point of the closed cell, in VASP, 2 runs (40 atoms): 942 to 1,169 s each on 32 vCPUs (AMD EPYC, Intel Xeon).", "RPBE single point of a slab, in VASP, 6 runs (40 atoms): 1,688 to 5,102 s each on 32 vCPUs (AMD EPYC, Intel Xeon).", "RPBE single point of a partly opened cut, in VASP, 2 runs (40 atoms): 847 to 1,328 s each on 32 vCPUs (AMD EPYC).", "r²SCAN+rVV10 single point of the closed cell, in VASP, 2 runs (40 atoms): 1,224 to 1,241 s each on 32 vCPUs (AMD EPYC, Intel Xeon).", "r²SCAN+rVV10 single point of a slab, in VASP, 4 runs (40 atoms): 1,966 to 14,365 s each on 32 vCPUs (AMD EPYC, Intel Xeon).", "r²SCAN+rVV10 single point of a partly opened cut, in VASP, 2 runs (40 atoms): 1,623 to 1,699 s each on 32 vCPUs (AMD EPYC).", "r²SCAN relaxation of the crystal with its guest, in VASP (40 atoms): 2,717 s on 32 vCPUs (AMD EPYC)."]}